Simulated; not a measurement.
{"formula": "RaCaMgP2", "space_group": "Cmc2_1", "property": "Bader charges", "method": {"name": "r²SCAN+rVV10, with Bader's analysis of the density", "program": "our DFT code", "known_error": "In our tests on over 100 crystals, our DFT code's and VASP's mean charges of an element differed by 0.01 e in the median, and by about 0.3 e at most, in perchlorates, where our DFT code's match a calculation with all the electrons."}, "notes": ["A Bader charge is not an oxidation state: in a salt it's usually smaller, and in an alloy it also counts how the atoms share the space.", "Our own script averages the atoms' charges, and gives any maximum of the density on a bond between two like atoms of a non-metal or metalloid to those atoms.", "The values leave out spin–orbit coupling.", "The remaining notes are on the crystal's structure and ground state.", "Nearly all the compounds of Ra from which the hull is built are copies of like elements' compounds, so a missing competing phase is likelier than usual."], "caution": "The crystal's structure or ground state is in some doubt; see the notes after the results.", "values": {"mean_charges_e": {"Ra": 1.36, "Ca": 1.4, "Mg": 1.57, "P": -2.17}, "mean_basin_volumes_Å3": {"Ra": 33.2, "Ca": 14.1, "Mg": 6.8, "P": 40.6}}, "structure": {"cell": {"a": 4.375, "b": 17.716, "c": 6.992}, "sites": [["Ra", "4a", 0, 0.1982, 0], ["Ca", "4a", 0, 0.0252, 0.2863], ["Mg", "4a", 0, 0.4096, 0.1201], ["P", "4a", 0, 0.1576, 0.5283], ["P", "4a", 0, 0.4485, 0.4936]], "relaxed_in": "r²SCAN+rVV10", "starting_structure": "a guess, made by putting other elements into another crystal's structure, with its cell estimated from like compounds, by learned potentials and a fit to DFT's volumes"}, "ground_state": {"method": "r²SCAN+rVV10", "program": "our DFT code", "energy_above_hull_meV_per_atom": 0, "magnetic_order": "none"}, "notes_on_the_results": {"notes": ["The remaining notes are on the crystal's structure and ground state.", "At its size, the gap in r²SCAN+rVV10 is typically 20 to 40% too narrow, by our tests, and can be under half the real one."]}, "run_times": {"this_property": ["Our DFT code, r²SCAN+rVV10 single point with Bader charges (10 atoms, 162 k-points): 43 s on 4 vCPUs (Intel Xeon)."]}}